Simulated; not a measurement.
{"material": "Fm-3m Li₃Sb(100) on F-43m GaSb(110)", "family": "junctions of semiconductors and insulators", "design": {"substrate": "GaSb", "film": "Li3Sb", "fit": 1}, "method": "One abrupt interface between two stoichiometric slabs in vacuum, at 0 K, with the film strained to the substrate. Indices are on the axes of each space group's standard setting. Each crystal was relaxed beforehand in r²SCAN+rVV10 in VASP. The learned potential PET-MAD ranked its faces and endings, and with D3 chose the arrangement, and but for magnetic metals and some other magnets set the film's thinning and inner displacements and each slab's far face, which DFT holds as they are. r²SCAN+rVV10 in our DFT code (PAW, 480 eV, dipole correction) relaxed up to 6 Å on each side of the interface, and the same atoms of each slab alone, for up to three pairs of endings. The values are those of the pair with the highest work of separation less the cost of its two cuts, which is the potential's less what the bare slabs gain in DFT. Band edges are those of the unstrained bulk crystals in HSE06, plus any spin–orbit shift from r²SCAN in VASP, lined up by the atoms' potentials in each slab's middle, and followed to the interface along any field there.", "check_against_measurements": {"summary": "The valence offsets were compared with published measurements on 103 pairs, whatever face was measured, and the conduction offsets on 40, many of them derived from measured gaps. They were 0.91 and 0.93 eV off (root mean square). Half of the valence offsets were within 0.38 eV, but 19 missed by over 1 eV, and the worst by 3.9 eV. Sorted afterwards, those with a face that is said to be made neutral by a partly filled plane, or with a warning of a field, did no better than predicting no change, and those with a gap of over 6 eV were about 1.2 eV off. The work and the dipole are unchecked. About a fifth of the library was added after this comparison: most of its magnets, ordered alloys and semimetals, every crystal of over 24 atoms, and those with Pr, Nd or a noble gas.", "properties": {"valence offset": {"bar": "missed, with a mean error in a change of 0.92 eV, against a bar of 0.35 and 1.76 for predicting no change", "least_change_taken_as_resolved": "0.95 eV"}, "conduction offset": {"bar": "missed, with a mean error in a change of 0.70 eV, against a bar of 0.35 and 1.42 for predicting no change", "least_change_taken_as_resolved": "0.95 eV"}}}, "known_limit": "Our DFT code often warns that a k-mesh, which is shifted off Γ, lacks the crystal's symmetry. For 107 bulk crystals with that warning, the HSE06 gaps were within 0.1 eV of VASP's. Its effect on the slabs is untested.", "warnings": ["Nothing tests how far the two crystals would react in time, or whether this interface could be grown. Other faces, endings or oxygen contents can give very different values."], "caution": "Some of these results are doubtful; see the notes after them.", "substrate": {"formula": "GaSb", "space_group": "F-43m", "lattice_lengths_A": [6.11, 6.11, 6.11], "face": "(110)", "cells_in_the_ending": 1, "outer_planes_before_relaxing": "GaSb, GaSb at 2.2 Å", "on_the_relaxed_bare_face": "each element's outermost atom lies at a depth of 0.0 Å for Sb and 0.8 Å for Ga", "hse06_gap_eV": 0.61, "r2scan_rvv10_gap_without_spin_orbit_coupling_eV": 0.49, "spin_orbit_coupling_included": true, "bare_ionisation_energy_eV": 4.56, "bare_electron_affinity_eV": 3.94}, "film": {"formula": "Li3Sb", "space_group": "Fm-3m", "lattice_lengths_A": [6.526, 6.526, 6.526], "face": "(100)", "cells_in_the_ending": 1, "outer_planes_before_relaxing": "Li, LiSb at 1.6 Å (the cut goes through a plane of Li₂, and leaves it partly filled, with Li)", "on_the_relaxed_bare_face": "each element's outermost atom lies at a depth of 0.0 Å for Li and 1.1 Å for Sb", "note": "The lattice lengths are the unstrained crystal's, and the bare levels the strained film's.", "hse06_gap_eV": 1.03, "r2scan_rvv10_gap_without_spin_orbit_coupling_eV": 1.08, "spin_orbit_coupling_included": true, "bare_ionisation_energy_eV": 2.55, "bare_electron_affinity_eV": 1.52}, "fit": "6 cells of Li₃Sb(100) on 5 of GaSb(110), with [01-3] along [1-11], in 132.0 Å² and 278 atoms; the film is strained by +4.7% and −1.3% in the plane and −1.4% along its normal", "values": {"valence_offset_eV": 0.06, "conduction_offset_eV": 0.47, "work_of_separation_J_per_m2": 0.65, "shortest_distance_across_A": 2.67, "interface_dipole_eV": -1.95, "alignment": "between types I and II, as the two valence edges are nearly level"}, "standard_errors": {}, "definitions": {"valence_offset_eV": "The film's valence edge less the substrate's.", "conduction_offset_eV": "The film's conduction edge less the substrate's.", "work_of_separation_J_per_m2": "The energy to part the interface into two relaxed slabs, with the film still strained.", "shortest_distance_across_A": "The shortest distance between an atom of the substrate and one of the film.", "interface_dipole_eV": "How far joining raises the film's levels against the substrate's, from where a common vacuum level puts them."}, "search": ["the learned potential PET-MAD, with D3's dispersion, relaxed 32 placings, and has a work of separation of 0.76 J/m² for this one", "GaSb ends, before relaxing and in one cell of its face, in GaSb, GaSb at 2.2 Å", "Li₃Sb ends, before relaxing and in one cell of its face, in Li, LiSb at 1.6 Å (the cut goes through a plane of Li₂, and leaves it partly filled, with Li)"], "other_endings": [], "bonding": "shortest distance across 2.67 Å (Li–Sb, the film's atom first); contacts within 1.17 times their covalent radii and 0.7 Å of both atoms' shortest: Li–Sb 7.6 per nm² at 2.67–3.09 Å, Sb–Ga 1.5 per nm² at 2.72–2.73 Å, Li–Ga 1.5 per nm² at 2.74–2.77 Å", "structure": {"cell_A": [[-8.64, 6.11, 0.0], [-4.32, -12.219, 0.0], [0.0, 0.0, 60.48]], "symbols": "Ga Sb Ga Sb Ga Sb Ga Sb Ga Sb Ga Sb Ga Sb Ga Sb Ga Sb Ga Sb Ga Sb Ga Sb Ga Sb Ga Sb Ga Sb Ga Sb Ga Sb Ga Sb Ga Sb Ga Sb Ga Sb Ga Sb Ga Sb Ga Sb Ga Sb Ga Sb Ga Sb Ga Sb Ga Sb Ga Sb Ga Sb Ga Sb Ga Sb Ga Sb Ga Sb Ga Sb Ga Sb Ga Sb Ga Sb Ga Sb Ga Sb Ga Sb Ga Sb Ga Sb Ga Sb Ga Sb Ga Sb Ga Sb Ga Sb Ga Sb Ga Sb Ga Sb Ga Sb Ga Sb Ga Sb Li Li Sb Li Li Li Sb Li Li Li Sb Li Li Li Sb Li Li Li Sb Li Li Li Sb Li Li Li Sb Li Li Li Sb Li Li Li Sb Li Li Li Sb Li Li Li Sb Li Li Li Sb Li Li Li Sb Li Li Li Sb Li Li Li Sb Li Li Li Sb Li Li Li Sb Li Li Li Sb Li Li Li Sb Li Li Li Sb Li Li Li Sb Li Li Li Sb Li Li Li Sb Li Li Li Sb Li Li Li Sb Li Li Li Sb Li Li Li Sb Li Li Li Sb Li Li Li Sb Li Li Li Sb Li Li Li Sb Li Li Li Sb Li Li Li Sb Li Li Li Sb Li Li Li Sb Li Li Li Sb Li Li Li Sb Li Li Li Sb Li Li Li Sb Li Li Li Sb Li Li Li Sb Li Li Li Sb Li", "substrate_atoms": 110, "positions_from_the_learned_potential_A": [[-4.33, -5.65, 8.1], [-6.49, -4.37, 7.32], [-6.48, -3.08, 9.65], [-4.32, -1.54, 9.78], [-8.64, -6.1, 11.92], [-6.48, -4.56, 11.89], [-6.48, -3.05, 14.07], [-8.64, -1.53, 14.07], [-8.64, -6.11, 16.23], [-6.48, -4.58, 16.23], [-6.48, -3.05, 18.39], [-8.64, -1.53, 18.39], [-8.64, -6.11, 20.55], [-6.48, -4.58, 20.55], [-6.48, -3.05, 22.71], [-8.64, -1.53, 22.71], [-8.66, -6.15, 24.9], [-6.51, -4.62, 24.81], [-6.56, -3.04, 26.89], [-8.65, -1.44, 27.15], [-8.68, -6.39, 29.45], [-6.67, -4.46, 29.07], [-4.33, 0.46, 8.1], [-6.49, 1.74, 7.32], [-6.48, 3.03, 9.65], [-8.64, -7.65, 9.78], [-8.64, 0.01, 11.92], [-6.48, 1.55, 11.89], [-6.48, 3.05, 14.07], [-8.64, 4.58, 14.07], [-8.64, 0.0, 16.23], [-6.48, 1.53, 16.23], [-6.48, 3.05, 18.39], [-8.64, 4.58, 18.39], [-8.64, 0.0, 20.55], [-6.48, 1.53, 20.55], [-6.48, 3.05, 22.71], [-8.64, 4.58, 22.71], [-8.65, -0.01, 24.9], [-6.5, 1.52, 24.84], [-6.49, 3.0, 27.0], [-8.6, 4.61, 27.16], [-8.73, 0.11, 29.42], [-6.54, 1.64, 29.28], [-8.65, 0.46, 8.1], [-2.17, -4.37, 7.32], [-2.16, -3.08, 9.65], [-8.64, 4.57, 9.78], [-4.32, -6.1, 11.92], [-2.16, -4.56, 11.89], [-2.16, -3.05, 14.07], [-4.32, -1.53, 14.07], [-4.32, -6.11, 16.23], [-2.16, -4.58, 16.23], [-2.16, -3.05, 18.39], [-4.32, -1.53, 18.39], [-4.32, -6.11, 20.55], [-2.16, -4.58, 20.55], [-2.16, -3.05, 22.71], [-4.32, -1.53, 22.71], [-4.33, -6.13, 24.9], [-2.17, -4.58, 24.86], [-2.12, -3.05, 27.01], [-4.34, -1.6, 26.93], [-4.36, -5.65, 28.83], [-2.14, -4.35, 29.3], [-4.33, -11.76, 8.1], [-6.49, -10.48, 7.32], [-6.48, -9.19, 9.65], [-4.32, -7.65, 9.78], [-4.32, 0.01, 11.92], [-6.48, -10.67, 11.89], [-6.48, -9.16, 14.07], [-8.64, -7.64, 14.07], [-4.32, 0.0, 16.23], [-2.16, 1.53, 16.23], [-6.48, -9.16, 18.39], [-8.64, -7.64, 18.39], [-4.32, 0.0, 20.55], [-2.16, 1.53, 20.55], [-6.48, -9.16, 22.71], [-8.64, -7.64, 22.71], [-4.32, 0.03, 24.84], [-6.46, -10.7, 24.87], [-6.54, -9.2, 27.06], [-8.68, -7.65, 27.08], [-4.43, 0.21, 28.79], [-2.18, 1.45, 29.26], [-8.65, -5.65, 8.1], [-10.81, -4.37, 7.32], [-10.8, -3.08, 9.65], [-8.64, -1.54, 9.78], [-4.32, -12.2, 11.92], [-10.8, -4.56, 11.89], [-10.8, -3.05, 14.07], [-4.32, -7.64, 14.07], [0.0, 0.0, 16.23], [-10.8, -4.58, 16.23], [-10.8, -3.05, 18.39], [-4.32, -7.64, 18.39], [0.0, 0.0, 20.55], [-10.8, -4.58, 20.55], [-10.8, -3.05, 22.71], [-4.32, -7.64, 22.71], [-8.63, 6.08, 24.93], [-10.8, -4.59, 24.85], [-10.73, -3.03, 26.98], [-4.33, -7.67, 27.1], [-12.77, -6.01, 29.39], [-10.67, -4.4, 29.19], [-7.59, 0.96, 53.16], [-6.53, -1.08, 51.48], [-9.75, -0.06, 51.83], [-8.68, -2.1, 50.19], [-7.61, 0.95, 50.11], [-9.77, -0.07, 48.58], [-6.52, -1.08, 48.55], [-7.6, 0.95, 46.99], [-8.68, -2.1, 46.98], [-6.52, -1.08, 45.38], [-9.76, -0.07, 45.38], [-8.68, -2.1, 43.77], [-7.6, 0.95, 43.76], [-9.76, -0.07, 42.16], [-6.52, -1.08, 42.16], [-7.6, 0.95, 40.56], [-8.68, -2.1, 40.55], [-6.52, -1.08, 38.94], [-9.76, -0.07, 38.94], [-8.68, -2.1, 37.34], [-7.6, 0.95, 37.33], [-9.94, 0.0, 35.58], [-6.58, -1.06, 35.86], [-7.42, 1.02, 34.0], [-8.4, -2.06, 34.03], [-6.01, -0.19, 31.78], [-9.13, -0.25, 32.1], [-6.28, 3.71, 31.02], [-9.75, -5.15, 53.16], [-8.69, -7.19, 51.48], [-11.91, -6.17, 51.83], [-6.52, 4.01, 50.19], [-9.77, -5.16, 50.11], [-11.93, -6.18, 48.58], [-8.68, -7.19, 48.55], [-9.76, -5.16, 46.99], [-6.52, 4.01, 46.98], [-8.68, -7.19, 45.38], [-11.92, -6.17, 45.38], [-6.52, 4.01, 43.77], [-9.76, -5.16, 43.76], [-11.92, -6.18, 42.16], [-8.68, -7.19, 42.16], [-9.76, -5.16, 40.56], [-6.52, 4.01, 40.55], [-8.68, -7.19, 38.94], [-11.92, -6.17, 38.94], [-6.52, 4.01, 37.34], [-9.76, -5.16, 37.33], [-12.13, -6.24, 35.93], [-8.75, -7.22, 35.81], [-9.89, -5.18, 34.37], [-6.74, 3.96, 33.96], [-8.42, -7.29, 32.98], [-8.25, 5.43, 31.97], [-10.11, -5.44, 31.58], [-3.27, -7.19, 53.16], [-10.85, -3.12, 51.48], [-5.43, -8.21, 51.83], [-4.36, -10.25, 50.19], [-3.29, -7.19, 50.11], [-5.45, -8.22, 48.58], [-10.84, -3.12, 48.55], [-3.28, -7.19, 46.99], [-4.36, -10.25, 46.98], [-10.84, -3.12, 45.38], [-5.44, -8.21, 45.38], [-4.36, -10.25, 43.77], [-3.28, -7.19, 43.76], [-5.44, -8.21, 42.16], [-10.84, -3.12, 42.16], [-3.28, -7.19, 40.56], [-4.36, -10.25, 40.55], [-10.84, -3.12, 38.94], [-5.44, -8.21, 38.94], [-4.36, -10.25, 37.34], [-3.28, -7.19, 37.33], [-4.48, -7.9, 35.12], [-10.81, -3.1, 35.74], [-11.08, -2.15, 32.95], [-4.48, -10.48, 33.71], [-8.79, -2.76, 30.83], [-5.23, -8.0, 32.5], [-4.31, -9.05, 30.2], [-5.43, -3.11, 53.16], [-4.37, -5.16, 51.48], [-7.59, -4.13, 51.83], [-6.52, -6.17, 50.19], [-5.45, -3.12, 50.11], [-7.61, -4.14, 48.58], [-4.36, -5.15, 48.55], [-5.44, -3.12, 46.99], [-6.52, -6.17, 46.98], [-4.36, -5.16, 45.38], [-7.6, -4.14, 45.38], [-6.52, -6.18, 43.77], [-5.44, -3.12, 43.76], [-7.6, -4.14, 42.16], [-4.36, -5.16, 42.16], [-5.44, -3.12, 40.56], [-6.52, -6.17, 40.55], [-4.36, -5.16, 38.94], [-7.6, -4.14, 38.94], [-6.52, -6.18, 37.34], [-5.44, -3.12, 37.33], [-7.73, -4.12, 35.77], [-4.32, -5.18, 35.82], [-5.58, -3.11, 34.2], [-6.36, -6.15, 34.27], [-6.57, -6.12, 31.19], [-7.85, -4.41, 32.87], [-5.82, -3.3, 31.37], [-1.11, -1.08, 53.16], [-8.69, 2.99, 51.48], [-3.27, -2.1, 51.83], [-2.2, -4.14, 50.19], [-1.13, -1.08, 50.11], [-3.29, -2.11, 48.58], [-8.68, 2.99, 48.55], [-1.12, -1.08, 46.99], [-2.2, -4.14, 46.98], [-8.68, 2.99, 45.38], [-3.28, -2.1, 45.38], [-2.2, -4.14, 43.77], [-1.12, -1.08, 43.76], [-3.28, -2.1, 42.16], [-8.68, 2.99, 42.16], [-1.12, -1.08, 40.56], [-2.2, -4.14, 40.55], [-8.68, 2.99, 38.94], [-3.28, -2.1, 38.94], [-2.2, -4.14, 37.34], [-1.12, -1.08, 37.33], [-2.75, -3.24, 34.82], [-8.68, 2.98, 35.72], [-1.36, -1.13, 34.03], [-3.57, -5.41, 32.83], [-9.69, 2.6, 32.04], [-3.67, -2.12, 32.44], [-2.15, -1.6, 30.16], [-7.59, -9.22, 53.16], [-2.21, 0.95, 51.48], [-5.43, 1.98, 51.83], [-4.36, -0.06, 50.19], [-7.61, -9.23, 50.11], [-5.45, 1.96, 48.58], [-2.2, 0.95, 48.55], [-7.6, -9.23, 46.99], [-4.36, -0.07, 46.98], [-2.2, 0.95, 45.38], [-5.44, 1.97, 45.38], [-4.36, -0.07, 43.77], [-7.6, -9.23, 43.76], [-5.44, 1.97, 42.16], [-2.2, 0.95, 42.16], [-7.6, -9.23, 40.56], [-4.36, -0.07, 40.55], [-2.2, 0.95, 38.94], [-5.44, 1.97, 38.94], [-4.36, -0.07, 37.34], [-7.6, -9.23, 37.33], [-5.38, 2.1, 35.69], [-2.08, 0.92, 35.82], [-7.18, -9.22, 34.32], [-4.32, -0.22, 34.36], [-2.78, 0.59, 32.09], [-5.01, 2.16, 32.86], [-7.49, -8.93, 31.03]], "relaxed_positions_A": [[-4.33, -5.65, 8.1], [-6.49, -4.37, 7.32], [-6.48, -3.08, 9.65], [-4.32, -1.54, 9.78], [-8.64, -6.1, 11.92], [-6.48, -4.56, 11.89], [-6.48, -3.05, 14.07], [-8.64, -1.53, 14.07], [-8.64, -6.11, 16.23], [-6.48, -4.58, 16.23], [-6.48, -3.05, 18.39], [-8.64, -1.53, 18.39], [-8.64, -6.11, 20.55], [-6.48, -4.58, 20.55], [-6.48, -3.05, 22.71], [-8.64, -1.53, 22.71], [-8.66, -6.15, 24.88], [-6.51, -4.62, 24.81], [-6.56, -3.04, 26.9], [-8.64, -1.43, 27.15], [-8.66, -6.44, 29.48], [-6.66, -4.5, 29.07], [-4.33, 0.46, 8.1], [-6.49, 1.74, 7.32], [-6.48, 3.03, 9.65], [-8.64, -7.65, 9.78], [-8.64, 0.01, 11.92], [-6.48, 1.55, 11.89], [-6.48, 3.05, 14.07], [-8.64, 4.58, 14.07], [-8.64, 0.0, 16.23], [-6.48, 1.53, 16.23], [-6.48, 3.05, 18.39], [-8.64, 4.58, 18.39], [-8.64, 0.0, 20.55], [-6.48, 1.53, 20.55], [-6.48, 3.05, 22.71], [-8.64, 4.58, 22.71], [-8.64, -0.01, 24.9], [-6.5, 1.52, 24.85], [-6.45, 3.0, 27.01], [-8.59, 4.59, 27.14], [-8.73, 0.12, 29.42], [-6.52, 1.63, 29.33], [-8.65, 0.46, 8.1], [-2.17, -4.37, 7.32], [-2.16, -3.08, 9.65], [-8.64, 4.57, 9.78], [-4.32, -6.1, 11.92], [-2.16, -4.56, 11.89], [-2.16, -3.05, 14.07], [-4.32, -1.53, 14.07], [-4.32, -6.11, 16.23], [-2.16, -4.58, 16.23], [-2.16, -3.05, 18.39], [-4.32, -1.53, 18.39], [-4.32, -6.11, 20.55], [-2.16, -4.58, 20.55], [-2.16, -3.05, 22.71], [-4.32, -1.53, 22.71], [-4.33, -6.12, 24.89], [-2.16, -4.59, 24.85], [-2.11, -3.07, 27.0], [-4.34, -1.61, 26.92], [-4.34, -5.65, 28.74], [-2.15, -4.34, 29.3], [-4.33, -11.76, 8.1], [-6.49, -10.48, 7.32], [-6.48, -9.19, 9.65], [-4.32, -7.65, 9.78], [-4.32, 0.01, 11.92], [-6.48, -10.67, 11.89], [-6.48, -9.16, 14.07], [-8.64, -7.64, 14.07], [-4.32, 0.0, 16.23], [-2.16, 1.53, 16.23], [-6.48, -9.16, 18.39], [-8.64, -7.64, 18.39], [-4.32, 0.0, 20.55], [-2.16, 1.53, 20.55], [-6.48, -9.16, 22.71], [-8.64, -7.64, 22.71], [-4.32, 0.04, 24.84], [-6.45, -10.7, 24.87], [-6.55, -9.19, 27.03], [-8.67, -7.63, 27.07], [-4.41, 0.23, 28.74], [-2.17, 1.49, 29.24], [-8.65, -5.65, 8.1], [-10.81, -4.37, 7.32], [-10.8, -3.08, 9.65], [-8.64, -1.54, 9.78], [-4.32, -12.2, 11.92], [-10.8, -4.56, 11.89], [-10.8, -3.05, 14.07], [-4.32, -7.64, 14.07], [0.0, 0.0, 16.23], [-10.8, -4.58, 16.23], [-10.8, -3.05, 18.39], [-4.32, -7.64, 18.39], [0.0, 0.0, 20.55], [-10.8, -4.58, 20.55], [-10.8, -3.05, 22.71], [-4.32, -7.64, 22.71], [-8.62, 6.08, 24.92], [-10.79, -4.59, 24.84], [-10.71, -3.04, 26.97], [-4.31, -7.7, 27.07], [-12.78, -6.01, 29.32], [-10.65, -4.44, 29.16], [-7.6, 0.96, 53.24], [-6.54, -1.09, 51.56], [-9.77, -0.06, 51.91], [-8.7, -2.1, 50.28], [-7.62, 0.95, 50.2], [-9.79, -0.07, 48.66], [-6.54, -1.08, 48.63], [-7.62, 0.95, 47.07], [-8.7, -2.1, 47.06], [-6.54, -1.09, 45.46], [-9.78, -0.07, 45.46], [-8.7, -2.1, 43.85], [-7.62, 0.95, 43.85], [-9.78, -0.07, 42.24], [-6.54, -1.09, 42.24], [-7.62, 0.95, 40.64], [-8.7, -2.1, 40.63], [-6.54, -1.09, 39.03], [-9.78, -0.07, 39.03], [-8.7, -2.1, 37.42], [-7.62, 0.95, 37.41], [-9.97, 0.01, 35.62], [-6.6, -1.05, 35.89], [-7.43, 1.01, 34.06], [-8.4, -2.04, 34.04], [-6.03, -0.27, 31.88], [-9.15, -0.22, 32.1], [-6.23, 3.82, 30.98], [-9.76, -5.15, 53.24], [-8.7, -7.2, 51.56], [-11.93, -6.17, 51.91], [-6.54, 4.01, 50.28], [-9.78, -5.16, 50.2], [-11.95, -6.18, 48.66], [-8.7, -7.19, 48.63], [-9.78, -5.16, 47.07], [-6.54, 4.01, 47.06], [-8.7, -7.2, 45.46], [-11.94, -6.18, 45.46], [-6.54, 4.01, 43.85], [-9.78, -5.16, 43.85], [-11.94, -6.18, 42.24], [-8.7, -7.2, 42.24], [-9.78, -5.16, 40.64], [-6.54, 4.01, 40.63], [-8.7, -7.2, 39.03], [-11.94, -6.18, 39.03], [-6.54, 4.01, 37.42], [-9.78, -5.16, 37.41], [-12.11, -6.23, 35.99], [-8.79, -7.26, 35.82], [-9.83, -5.15, 34.44], [-6.82, 3.97, 33.94], [-8.46, -7.25, 33.0], [-8.29, 5.44, 31.92], [-10.14, -5.42, 31.59], [-3.28, -7.19, 53.24], [-10.86, -3.12, 51.56], [-5.45, -8.21, 51.91], [-4.38, -10.25, 50.28], [-3.3, -7.2, 50.2], [-5.47, -8.22, 48.66], [-10.86, -3.12, 48.63], [-3.3, -7.2, 47.07], [-4.38, -10.25, 47.06], [-10.86, -3.12, 45.46], [-5.46, -8.21, 45.46], [-4.38, -10.25, 43.85], [-3.3, -7.2, 43.85], [-5.46, -8.21, 42.24], [-10.86, -3.12, 42.24], [-3.3, -7.2, 40.64], [-4.38, -10.25, 40.63], [-10.86, -3.12, 39.03], [-5.46, -8.21, 39.03], [-4.38, -10.25, 37.42], [-3.3, -7.2, 37.41], [-4.5, -7.89, 35.18], [-10.83, -3.1, 35.79], [-11.06, -2.19, 33.01], [-4.46, -10.48, 33.75], [-8.81, -2.76, 30.82], [-5.22, -7.99, 32.53], [-4.24, -9.22, 30.35], [-5.44, -3.11, 53.24], [-4.38, -5.16, 51.56], [-7.61, -4.14, 51.91], [-6.54, -6.18, 50.28], [-5.46, -3.12, 50.2], [-7.63, -4.15, 48.66], [-4.38, -5.16, 48.63], [-5.46, -3.12, 47.07], [-6.54, -6.18, 47.06], [-4.38, -5.16, 45.46], [-7.62, -4.14, 45.46], [-6.54, -6.18, 43.85], [-5.46, -3.12, 43.85], [-7.62, -4.14, 42.24], [-4.38, -5.16, 42.24], [-5.46, -3.12, 40.64], [-6.54, -6.18, 40.63], [-4.38, -5.16, 39.03], [-7.62, -4.14, 39.03], [-6.54, -6.18, 37.42], [-5.46, -3.12, 37.41], [-7.69, -4.05, 35.8], [-4.35, -5.18, 35.86], [-5.59, -3.09, 34.21], [-6.39, -6.14, 34.3], [-6.59, -6.11, 31.24], [-7.87, -4.38, 32.86], [-5.81, -3.31, 31.35], [-1.12, -1.08, 53.24], [-8.7, 2.99, 51.56], [-3.29, -2.1, 51.91], [-2.22, -4.14, 50.28], [-1.14, -1.09, 50.2], [-3.31, -2.11, 48.66], [-8.7, 2.99, 48.63], [-1.14, -1.09, 47.07], [-2.22, -4.14, 47.06], [-8.7, 2.99, 45.46], [-3.3, -2.1, 45.46], [-2.22, -4.14, 43.85], [-1.14, -1.09, 43.85], [-3.3, -2.1, 42.24], [-8.7, 2.99, 42.24], [-1.14, -1.09, 40.64], [-2.22, -4.14, 40.63], [-8.7, 2.99, 39.03], [-3.3, -2.1, 39.03], [-2.22, -4.14, 37.42], [-1.14, -1.09, 37.41], [-2.8, -3.17, 34.91], [-8.71, 2.99, 35.74], [-1.35, -1.13, 34.06], [-3.6, -5.45, 32.9], [-9.62, 2.65, 32.17], [-3.67, -2.08, 32.45], [-2.07, -1.61, 30.23], [-7.6, -9.22, 53.24], [-2.22, 0.95, 51.56], [-5.45, 1.97, 51.91], [-4.38, -0.07, 50.28], [-7.62, -9.23, 50.2], [-5.47, 1.96, 48.66], [-2.22, 0.95, 48.63], [-7.62, -9.23, 47.07], [-4.38, -0.07, 47.06], [-2.22, 0.95, 45.46], [-5.46, 1.97, 45.46], [-4.38, -0.07, 43.85], [-7.62, -9.23, 43.85], [-5.46, 1.97, 42.24], [-2.22, 0.95, 42.24], [-7.62, -9.23, 40.64], [-4.38, -0.07, 40.63], [-2.22, 0.95, 39.03], [-5.46, 1.97, 39.03], [-4.38, -0.07, 37.42], [-7.62, -9.23, 37.41], [-5.42, 2.09, 35.75], [-2.09, 0.93, 35.82], [-7.15, -9.18, 34.35], [-4.35, -0.19, 34.4], [-2.72, 0.64, 32.16], [-5.03, 2.19, 32.85], [-7.47, -8.9, 31.04]], "largest_force_eV_per_A": 0.028}, "notes_on_the_results": {"warnings": ["The slab of Li₃Sb carries a field, by which its levels are put 0.19 eV higher at the interface than in its middle. The values are less sure for that.", "Li₃Sb's bare levels, and so the dipole, are those of its partly filled plane, and may be far from a real surface's. So may the line-up, where the crystals hardly bond.", "The joined cell has next to no gap in r²SCAN, so the offsets depend on how the states there are filled.", "The joined cell has rearranged, moving an atom of Li in Li₃Sb by 3.2 Å, and another search could end elsewhere.", "Alone, the slab of Li₃Sb has rearranged, moving an atom of Li by 3.1 Å. Its bare levels are that slab's, and the work is measured against it."]}, "run_times": ["structure search with the learned potential PET-MAD and D3 (278 atoms): 1,199 s on 16 vCPUs (AMD EPYC).", "r²SCAN+rVV10 potentials and edges of a bulk crystal in our DFT code, 2 runs (2 to 4 atoms): 4 to 6 s each on 16 vCPUs (AMD EPYC).", "HSE06 band edges of a bulk crystal in our DFT code, 2 runs (2 to 4 atoms): 6 to 8 s each on 16 vCPUs (AMD EPYC).", "r²SCAN+rVV10 relaxation of a slab in our DFT code, 3 runs (110 to 278 atoms): 94 to 1,331 s each on 16 vCPUs (AMD EPYC).", "r²SCAN+rVV10 single point of a slab in our DFT code, 3 runs (110 to 278 atoms): 59 to 606 s each on 16 vCPUs (AMD EPYC)."]}